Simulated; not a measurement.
{"formula": "Ra2MgAs2", "space_group": "Ibam", "property": "orbital make-up of the electronic states", "method": {"name": "r²SCAN+rVV10, with Löwdin's projections of the states", "program": "our DFT code", "known_error": "In our tests on 61 crystals, our DFT code and VASP agreed within 0.05 eV on a centre and 1 point on a share nine times in ten, but another choice of orbitals often changes a share by 10 to 60% of itself, and typically moves a centre by 0.1 eV, or by 0.3 for an early metal's d and 0.7 for a metal's p."}, "notes": ["Our DFT code projects the states on free atoms' orbitals, made orthogonal by Löwdin's method, and our own script averages over energy, so counts and shares are approximate.", "A shell's centre is the mean energy of the middle 80% of its filled states, over all its element's atoms, and its marks are the means around their 10% and 90% points. Its count includes its share of the bonds, so a formally empty shell has one too.", "Energies are from the valence-band top, and states are counted down to −17 eV. A shell may have gaps between its marks, so its centre is a mean and needn't be a level. Weight in a distant band can pull a mark far out, and the centre too.", "The shares of the highest filled and the lowest empty state are means over any states that are degenerate with them. Those within 0.3 eV can differ, since a flatter band nearby can outweigh that state.", "The rest of the states lies in shells that aren't named, such as most elements' outer s, or in no orbital, as between the atoms. Most metals' empty p shells aren't projected on, so their neighbours' counts and shares take in part of that weight.", "The empty d shell of Ra is projected on for the shares, and not for the counts.", "The d shell of Ra is wide enough to take in part of the neighbours' states, so its weight in the filled states can be too high.", "The values leave out spin–orbit coupling.", "The remaining notes are on the crystal's structure and ground state.", "Nearly all the compounds of Ra from which the hull is built are copies of like elements' compounds, so a missing competing phase is likelier than usual."], "caution": "The crystal's structure or ground state is in some doubt; see the notes after the results.", "structure": {"cell": {"a": 7.274, "b": 13.795, "c": 6.738}, "sites": [["Ra", "8j", 0.1769, 0.3565, 0], ["Mg", "4a", 0, 0, 0.25], ["As", "8j", 0.2051, 0.1073, 0]], "relaxed_in": "r²SCAN+rVV10", "starting_structure": "a guess, made by putting other elements into another crystal's structure, with its cell estimated from like compounds, by learned potentials and a fit to DFT's volumes"}, "values": {"filled_shells": {"As 4s": {"electrons_per_atom": 1.8, "centre_eV": -9.36, "lower_mark_eV": -10.8, "upper_mark_eV": -8.5}, "As 4p": {"electrons_per_atom": 5.0, "centre_eV": -1.39, "lower_mark_eV": -2.9, "upper_mark_eV": -0.5}}, "shares_within_0.3_eV_of_the_valence_band_top_percent": {"As 4p": 88, "Ra 6d": 7, "the rest": 5}, "shares_within_0.3_eV_of_the_conduction_band_bottom_percent": {"Ra 6d": 91, "As 4p": 5, "the rest": 4}, "shares_of_the_highest_filled_state_percent": {"As 4p": 93, "Ra 6d": 3, "the rest": 5}, "shares_of_the_lowest_empty_state_percent": {"Ra 6d": 96, "As 4p": 2, "the rest": 2}}, "ground_state": {"method": "r²SCAN+rVV10", "program": "our DFT code", "energy_above_hull_meV_per_atom": 0, "magnetic_order": "none"}, "notes_on_the_results": {"notes": ["The remaining notes are on the crystal's structure and ground state.", "At its size, the gap in r²SCAN+rVV10 is typically 20 to 40% too narrow, by our tests, and can be under half the real one."]}, "run_times": {"this_property": ["Our DFT code, r²SCAN+rVV10 single point with density of states, 2 runs (10 atoms, 4×4×4 k-mesh, 9×9×9 k-mesh for the density of states): 43 to 48 s each on 16 vCPUs (Intel Xeon).", "Of these, the runs added for the analysis of the shells (methods run: r²SCAN+rVV10) used 13 vCPU-minutes.", "Of these, the runs added for the analysis of the band edges (methods run: r²SCAN+rVV10) used 11 vCPU-minutes.", "A calculation may also rest on runs that weren't added for it."]}}